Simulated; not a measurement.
{"series": "Core-level shifts of the host's atoms around a guest on a site of Sn next to Zn on a site of Sn in rutile SnO₂", "what_changes": "the guest and the charge, and with them at times the shape or the kind of site", "about": "These values are gathered from the members' own records, and the series may have further members that aren't given here. A pair of members is compared in the methods that have both. The methods disagree on it if two put it in opposite orders, each by more than any stated margin, and it's otherwise too close to tell if one is within that margin. Signs are counted likewise. A percentage is null where the mean size is within the margin. Agreement between methods doesn't show that they're right.", "quantities": [{"quantity": "the O 1s shift of any O that is bonded to H, or else of the defect's own O, or else of the one whose bonds it changes most, or if our count of bonds finds none, of the one within 5.5 Å that has the largest initial-state shift, against its own site in the perfect crystal (or, if it's on none, the mean of the sites), in eV", "methods_and_checks": ["Each is a ΔSCF shift in VASP, with a whole core hole, on r²SCAN's structure in a cell of 120 sites, and is positive for a higher binding energy. A small v is a vacancy. This method missed its lab check: r²SCAN's shifts of hosts' atoms were a mean 56% off those measured for the same bonds at surfaces, at interfaces and in films, mostly too large at charged defects and too small at neutral ones, and its shifts of guests were 89% off. That of Si–H in silicon had the wrong sign, and no metal's line was checked."], "members": [{"member": "Nb_Sn–Zn_Sn(-1)", "note": "The O is on or near a site of its own, 1.9 Å from the nearest part of the defect, and has 1 Nb at 1.87 Å, 1 Sn at 2.05 Å and 1 Zn at 2.32 Å.", "r²SCAN": -0.52, "HSE06": -0.51, "PBEsol": -0.49}, {"member": "Sb_Sn–Zn_Sn(-1)", "note": "The O is on or near a site of its own, 1.9 Å from the nearest part of the defect, and has 1 Sb at 1.94 Å, 1 Sn at 2.04 Å and 1 Zn at 2.18 Å.", "r²SCAN": -0.64, "HSE06": -0.64, "PBEsol": -0.59}, {"member": "Ta_Sn–Zn_Sn(-1)", "note": "The O is on or near a site of its own, 1.9 Å from the nearest part of the defect, and has 1 Ta at 1.88 Å, 1 Sn at 2.04 Å and 1 Zn at 2.30 Å.", "r²SCAN": -0.54, "HSE06": -0.54, "PBEsol": -0.51}], "agreement": {"margin": 0.1, "all methods": {"on_each_member's_sign": {"agree": 3, "disagree": 0}, "on_each_pair's_order": {"agree": 0, "disagree": 0, "too_close_to_tell": 3}}, "HSE06 against r²SCAN": {"on_each_member's_sign": {"agree": 3, "disagree": 0}, "on_each_pair's_order": {"agree": 1, "disagree": 0, "too_close_to_tell": 2}, "mean_difference": 0.00333, "mean_absolute_difference_as_percent_of_the_mean_size": 0.6, "mean_absolute_difference_in_changes_between_members_as_percent_of_their_mean_size": null}, "PBEsol against r²SCAN": {"on_each_member's_sign": {"agree": 3, "disagree": 0}, "on_each_pair's_order": {"agree": 0, "disagree": 0, "too_close_to_tell": 3}, "mean_difference": 0.0367, "mean_absolute_difference_as_percent_of_the_mean_size": 6.5, "mean_absolute_difference_in_changes_between_members_as_percent_of_their_mean_size": null}}}]}